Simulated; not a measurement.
{"formula": "CaBiO2At", "space_group": "I4mm", "property": "orbital make-up of the electronic states", "method": {"name": "r²SCAN, with Löwdin's projections of the states", "program": "our DFT code", "known_error": "In our tests on 61 crystals, our DFT code and VASP agreed within 0.05 eV on a centre and 1 point on a share nine times in ten, but another choice of orbitals often changes a share by 10 to 60% of itself, and typically moves a centre by 0.1 eV, or by 0.3 for an early metal's d and 0.7 for a metal's p."}, "notes": ["Our DFT code projects the states on free atoms' orbitals, made orthogonal by Löwdin's method, and our own script averages over energy, so counts and shares are approximate.", "A shell's centre is the mean energy of the middle 80% of its filled states, over all its element's atoms, and its marks are the means around their 10% and 90% points. Its count includes its share of the bonds, so a formally empty shell has one too.", "What a shell has below the lowest energy that is counted, as in the 2s bands of N, O and F, is left out, so its count can be short.", "Energies are from the valence-band top, and states are counted down to −12 eV, or −17 for Bi 6s. A shell may have gaps between its marks, so its centre is a mean and needn't be a level. Weight in a distant band can pull a mark far out, and the centre too.", "The shares of the highest filled and the lowest empty state are means over any states that are degenerate with them. Those within 0.3 eV can differ, since a flatter band nearby can outweigh that state.", "The rest of the states lies in shells that aren't named, such as most elements' outer s, or in no orbital, as between the atoms. Most metals' empty p shells aren't projected on, so their neighbours' counts and shares take in part of that weight.", "The empty d shell of Ca is projected on for the shares, and not for the counts.", "The d shell of Ca is wide enough to take in part of the neighbours' states, so its weight in the filled states can be too high.", "These states are calculated without spin–orbit coupling, which would split At 6p and Bi 6p, and could mix or swap the make-up of the band edges.", "The remaining notes are on the crystal's structure and ground state.", "Nearly all the compounds of At from which the hull is built are copies of like elements' compounds, so a missing competing phase is likelier than usual.", "Spin–orbit coupling, left out unless a result names it, is strong in At. In our r²SCAN tests it raised four astatides' formation energies by 0.2 eV per At atom, lowered KAtF₄'s by as much, and narrowed the astatides' gaps by up to 0.9 eV.", "The ground state's two gaps alone don't show whether spin–orbit coupling has inverted the bands.", "The gap in r²SCAN is typically 20 to 30% too narrow, by our tests.", "With spin–orbit coupling a gap in r²SCAN is usually too narrow, unless the bands are inverted, so it needn't be nearer the real one than the gap without."], "structure": {"cell": {"a": 4.027, "c": 13.749}, "sites": [["Ca", "2a", 0, 0, 0], ["Bi", "2a", 0, 0, 0.3453], ["O", "4b", 0, 0.5, 0.418], ["At", "2a", 0, 0, 0.6569]], "relaxed_in": "r²SCAN", "starting_structure": "a guess, made by putting other elements into another crystal's structure, with its cell estimated from like compounds, by learned potentials and a fit to DFT's volumes"}, "values": {"filled_shells": {"Bi 6s": {"electrons_per_atom": 1.7, "centre_eV": -9.04, "lower_mark_eV": -10.6, "upper_mark_eV": -1.9}, "Bi 6p": {"electrons_per_atom": 1.5, "centre_eV": -3.86, "lower_mark_eV": -4.8, "upper_mark_eV": -1.8}, "O 2p": {"electrons_per_atom": 5.1, "centre_eV": -2.75, "lower_mark_eV": -5.0, "upper_mark_eV": -1.4}, "At 6p": {"electrons_per_atom": 5.6, "centre_eV": -1.64, "lower_mark_eV": -3.2, "upper_mark_eV": -0.5}}, "shares_within_0.3_eV_of_the_valence_band_top_percent": {"At 6p": 94, "Ca 3d": 2, "O 2p": 2, "the rest": 1}, "shares_within_0.3_eV_of_the_conduction_band_bottom_percent": {"Bi 6p": 72, "At 6p": 6, "O 2p": 4, "Ca 3d": 1, "Bi 6s": 1, "the rest": 17}, "shares_of_the_highest_filled_state_percent": {"At 6p": 97, "Ca 3d": 2}, "shares_of_the_lowest_empty_state_percent": {"Bi 6p": 75, "O 2p": 4, "At 6p": 2, "the rest": 20}}, "ground_state": {"method": "r²SCAN", "program": "our DFT code", "energy_above_hull_meV_per_atom": 0, "magnetic_order": "none"}, "run_times": {"this_property": ["Our DFT code, r²SCAN single point with density of states, 2 runs (5 atoms, 7×7×7 k-mesh, 14×14×14 k-mesh for the density of states): 82 s each on 4 vCPUs (Intel Xeon).", "Of these, the runs added for the analysis of the shells (methods run: r²SCAN) used 5.5 vCPU-minutes.", "Of these, the runs added for the analysis of the band edges (methods run: r²SCAN) used 5.5 vCPU-minutes.", "A calculation may also rest on runs that weren't added for it."]}}